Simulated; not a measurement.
{"material": "R3m GeTe(11-20) on I-42m Cu₂ZnGeSe₄(101)", "family": "junctions of semiconductors and insulators", "design": {"substrate": "Cu2ZnGeSe4", "film": "GeTe", "fit": 1}, "method": "One abrupt interface between two stoichiometric slabs in vacuum, at 0 K, with the film strained to the substrate. Indices are on the axes of each space group's standard setting. Each crystal was relaxed beforehand in r²SCAN+rVV10 in VASP. The learned potential PET-MAD ranked its faces and endings, and with D3 chose the arrangement, and but for magnetic metals and some other magnets set the film's thinning and inner displacements and each slab's far face, which DFT holds as they are. r²SCAN+rVV10 in our DFT code (PAW, 480 eV, dipole correction) relaxed up to 6 Å on each side of the interface, and the same atoms of each slab alone, for up to three pairs of endings. The values are those of the pair with the highest work of separation less the cost of its two cuts, which is the potential's less what the bare slabs gain in DFT. Band edges are those of the unstrained bulk crystals in HSE06, plus any spin–orbit shift, lined up by the atoms' potentials in each slab's middle, and followed to the interface along any field there. The spin–orbit shifts of Cu₂ZnGeSe₄ and GeTe are HSE06's own, on that build. They're how far the whole zone's edges move, against the mean potential, when the coupling is turned on.", "check_against_measurements": {"summary": "The valence offsets were compared with published measurements on 103 pairs, whatever face was measured, and the conduction offsets on 40, many of them derived from measured gaps. They were 0.91 and 0.93 eV off (root mean square). Half of the valence offsets were within 0.38 eV, but 19 missed by over 1 eV, and the worst by 3.9 eV. Sorted afterwards, those with a face that is said to be made neutral by a partly filled plane, or with a warning of a field, did no better than predicting no change, and those with a gap of over 6 eV were about 1.2 eV off. The work and the dipole are unchecked. About a fifth of the library was added after this comparison: most of its magnets, ordered alloys and semimetals, every crystal of over 24 atoms, and those with Pr, Nd or a noble gas.", "properties": {"valence offset": {"bar": "missed, with a mean error in a change of 0.92 eV, against a bar of 0.35 and 1.76 for predicting no change", "least_change_taken_as_resolved": "0.95 eV"}, "conduction offset": {"bar": "missed, with a mean error in a change of 0.70 eV, against a bar of 0.35 and 1.42 for predicting no change", "least_change_taken_as_resolved": "0.95 eV"}}}, "known_limit": "Our DFT code often warns that a k-mesh, which is shifted off Γ, lacks the crystal's symmetry. For 107 bulk crystals with that warning, the HSE06 gaps were within 0.1 eV of VASP's. Its effect on the slabs is untested.", "warnings": ["Nothing tests how far the two crystals would react in time, or whether this interface could be grown. Other faces, endings or oxygen contents can give very different values."], "caution": "Some of these results are doubtful; see the notes after them.", "substrate": {"formula": "Cu2ZnGeSe4", "space_group": "I-42m", "lattice_lengths_A": [5.562, 5.562, 11.136], "face": "(101)", "cells_in_the_ending": 1, "outer_planes_before_relaxing": "Cu, Se at 0.6 Å, Zn at 1.2 Å, Se at 1.9 Å", "on_the_relaxed_bare_face": "each element's outermost atom lies at a depth of 0.0 Å for Se, 0.8 Å for Cu, 1.5 Å for Zn and 3.6 Å for Ge", "hse06_gap_eV": 0.76, "r2scan_rvv10_gap_without_spin_orbit_coupling_eV": 0.11, "spin_orbit_coupling_included": true, "bare_ionisation_energy_eV": 5.71, "bare_electron_affinity_eV": 4.95}, "film": {"formula": "GeTe", "space_group": "R3m", "lattice_lengths_A": [4.177, 4.177, 10.751], "face": "(11-20)", "cells_in_the_ending": 1, "outer_planes_before_relaxing": "GeTe, GeTe at 2.1 Å", "on_the_relaxed_bare_face": "each element's outermost atom lies at a depth of 0.0 Å for Te and 0.2 Å for Ge", "note": "The lattice lengths are the unstrained crystal's, and the bare levels the strained film's.", "hse06_gap_eV": 0.6, "r2scan_rvv10_gap_without_spin_orbit_coupling_eV": 0.55, "spin_orbit_coupling_included": true, "bare_ionisation_energy_eV": 4.71, "bare_electron_affinity_eV": 4.11}, "fit": "4 cells of GeTe(11-20) on 3 of Cu₂ZnGeSe₄(101), with [0001] along [1-3-1], in 103.8 Å² and 208 atoms; the film is strained by +4.4% and −4.1% in the plane and +0.6% along its normal", "values": {"valence_offset_eV": 0.54, "conduction_offset_eV": 0.38, "work_of_separation_J_per_m2": 0.62, "shortest_distance_across_A": 2.41, "interface_dipole_eV": -0.45, "alignment": "staggered (type II), with the lower conduction edge in Cu₂ZnGeSe₄ and the higher valence edge in GeTe"}, "standard_errors": {"valence_offset_eV": 0.2, "conduction_offset_eV": 0.2, "interface_dipole_eV": 0.2}, "definitions": {"valence_offset_eV": "The film's valence edge less the substrate's.", "conduction_offset_eV": "The film's conduction edge less the substrate's.", "work_of_separation_J_per_m2": "The energy to part the interface into two relaxed slabs, with the film still strained.", "shortest_distance_across_A": "The shortest distance between an atom of the substrate and one of the film.", "interface_dipole_eV": "How far joining raises the film's levels against the substrate's, from where a common vacuum level puts them.", "standard_errors": "Rough allowances for tied endings, a field in a slab, charge in r²SCAN's bands or a semimetal's gap on the k-mesh. They aren't statistical, and leave out the method's own error."}, "search": ["the learned potential PET-MAD, with D3's dispersion, relaxed 64 placings of 2 pairs of endings, and has a work of separation of 0.66 J/m² for this one", "Cu₂ZnGeSe₄ ends, before relaxing and in one cell of its face, in Cu, Se at 0.6 Å, Zn at 1.2 Å, Se at 1.9 Å", "GeTe ends, before relaxing and in one cell of its face, in GeTe, GeTe at 2.1 Å"], "other_endings": ["in the same DFT with Cu₂ZnGeSe₄ ending in Se, Ge at 0.6 Å, Se at 1.2 Å, Cu at 1.8 Å, which ranks 0.11 J/m² behind: valence offset +0.44 eV, conduction offset +0.28 eV, dipole −0.54 eV and work of separation 0.51 J/m², with a bare ionisation energy of 5.69 eV for Cu₂ZnGeSe₄ and Ge–Se nearest across (its joined cell's furthest atom, of Se, moved 0.55 Å)"], "bonding": "shortest distance across 2.41 Å (Ge–Cu, the film's atom first); contacts within 1.17 times their covalent radii and 0.7 Å of both atoms' shortest: Ge–Cu 2.9 per nm² at 2.41–2.69 Å, Ge–Se 2.9 per nm² at 2.50–2.64 Å, Te–Cu 2.9 per nm² at 2.51–2.62 Å, Te–Zn 1.9 per nm² at 2.70–2.71 Å", "structure": {"cell_A": [[8.342, 6.224, 0.0], [-8.342, 6.224, 0.0], [0.0, 0.0, 60.48]], "symbols": "Se Ge Se Cu Se Zn Se Cu Se Ge Se Cu Se Zn Se Cu Se Ge Se Cu Se Zn Se Cu Se Ge Se Cu Se Zn Se Cu Se Ge Se Cu Se Zn Se Cu Se Ge Se Cu Se Zn Se Cu Se Ge Se Cu Se Zn Se Cu Se Ge Se Cu Se Zn Se Cu Se Ge Se Cu Se Zn Se Cu Se Ge Se Cu Se Zn Se Cu Se Ge Se Cu Se Zn Se Cu Se Ge Se Cu Se Zn Se Cu Se Ge Se Cu Se Zn Se Cu Se Ge Se Cu Se Zn Se Cu Se Ge Se Cu Se Zn Se Cu Ge Te Ge Te Ge Te Ge Te Ge Te Ge Te Ge Te Ge Te Ge Te Ge Te Ge Te Ge Te Ge Te Ge Te Ge Te Ge Te Ge Te Ge Te Ge Te Ge Te Ge Te Ge Te Ge Te Ge Te Ge Te Ge Te Ge Te Ge Te Ge Te Ge Te Ge Te Ge Te Ge Te Ge Te Ge Te Ge Te Ge Te Ge Te Ge Te Ge Te Ge Te Ge Te Ge Te Ge Te", "substrate_atoms": 120, "positions_from_the_learned_potential_A": [[-4.39, 5.48, 6.77], [0.41, 7.25, 7.89], [1.46, 9.34, 7.77], [-0.01, 11.12, 8.49], [-1.47, 6.81, 9.22], [2.78, 8.85, 9.8], [-4.11, 4.46, 10.46], [-0.01, 6.27, 11.05], [1.38, 8.1, 11.72], [-0.0, 9.97, 12.32], [-6.98, 5.65, 12.89], [2.78, 7.48, 13.56], [-1.36, 9.3, 14.18], [-5.56, 4.99, 14.81], [1.42, 6.91, 15.43], [-0.0, 8.73, 16.05], [1.36, 10.56, 16.72], [2.78, 6.24, 17.29], [-1.42, 8.13, 17.87], [2.78, 9.97, 18.54], [-4.14, 5.56, 19.16], [-0.0, 7.48, 19.78], [1.42, 9.4, 20.41], [-0.0, 11.21, 21.03], [-1.42, 6.82, 21.69], [2.78, 8.72, 22.27], [-4.2, 4.39, 22.85], [-0.0, 6.23, 23.51], [1.42, 8.04, 24.13], [-0.0, 9.96, 24.76], [-6.92, 5.66, 25.38], [2.73, 7.43, 26.03], [4.14, 9.27, 26.63], [-5.5, 4.95, 27.19], [1.34, 6.79, 27.86], [0.0, 8.68, 28.33], [1.33, 10.57, 28.93], [-2.59, 6.12, 29.9], [-1.28, 8.17, 30.27], [2.0, 9.74, 31.11], [6.73, 5.48, 6.77], [-5.15, 7.25, 7.89], [-4.1, 9.34, 7.77], [2.77, 4.89, 8.49], [-7.04, 6.81, 9.22], [-2.78, 8.85, 9.8], [-1.33, 10.69, 10.46], [-5.58, 6.27, 11.05], [-4.19, 8.1, 11.72], [2.78, 3.75, 12.32], [4.14, 5.65, 12.89], [-2.78, 7.48, 13.56], [1.42, 3.07, 14.18], [5.56, 4.99, 14.81], [-4.14, 6.91, 15.43], [2.78, 2.5, 16.05], [4.14, 4.34, 16.72], [-2.78, 6.24, 17.29], [1.36, 1.91, 17.87], [-2.78, 9.97, 18.54], [6.98, 5.56, 19.16], [-5.56, 7.48, 19.78], [4.2, 3.18, 20.41], [2.78, 4.99, 21.03], [-6.98, 6.82, 21.69], [-2.78, 8.72, 22.27], [-1.42, 10.62, 22.85], [-5.56, 6.23, 23.51], [-4.14, 8.04, 24.13], [2.78, 3.74, 24.76], [4.2, 5.66, 25.38], [-2.83, 7.43, 26.03], [-1.47, 9.31, 26.6], [5.55, 4.98, 27.24], [-4.08, 6.76, 27.94], [2.94, 2.48, 28.26], [4.16, 4.33, 29.1], [0.35, 0.29, 29.13], [1.83, 1.74, 30.27], [-2.9, 9.74, 30.93], [1.17, 5.48, 6.77], [5.97, 7.25, 7.89], [-1.32, 3.12, 7.77], [-2.79, 4.89, 8.49], [4.09, 6.81, 9.22], [-0.0, 2.62, 9.8], [1.45, 4.46, 10.46], [5.55, 6.27, 11.05], [-1.41, 1.88, 11.72], [-2.78, 3.75, 12.32], [-1.42, 5.65, 12.89], [-0.0, 1.26, 13.56], [4.2, 9.3, 14.18], [-0.0, 4.99, 14.81], [6.98, 6.91, 15.43], [-2.78, 2.5, 16.05], [-1.42, 4.34, 16.72], [-0.0, 0.01, 17.29], [4.14, 8.13, 17.87], [-0.0, 3.74, 18.54], [1.42, 5.56, 19.16], [5.56, 7.48, 19.78], [-1.36, 3.18, 20.41], [-2.78, 4.99, 21.03], [4.14, 6.82, 21.69], [-0.0, 2.5, 22.27], [1.36, 4.39, 22.85], [5.56, 6.23, 23.51], [-1.36, 1.82, 24.13], [-2.78, 3.74, 24.76], [-1.36, 5.66, 25.38], [-0.08, 1.17, 26.1], [1.35, 3.03, 26.6], [-0.01, 4.91, 27.23], [6.72, 6.98, 27.89], [-3.03, 2.59, 28.66], [-1.31, 4.18, 29.16], [2.65, 6.14, 29.87], [3.73, 8.27, 30.38], [0.4, 3.54, 30.66], [-3.24, 8.18, 53.52], [5.09, 5.43, 53.71], [-1.18, 11.41, 51.83], [-1.14, 8.51, 51.68], [-3.33, 8.12, 49.27], [5.07, 5.4, 49.33], [-1.31, 11.35, 47.29], [-1.18, 8.51, 47.3], [-3.39, 8.24, 45.19], [5.08, 5.4, 45.2], [-1.31, 11.35, 43.09], [-1.18, 8.51, 43.1], [-3.39, 8.24, 40.99], [5.08, 5.4, 41.0], [-1.31, 11.35, 38.89], [-1.18, 8.51, 38.9], [-3.35, 8.21, 36.87], [5.04, 5.39, 36.8], [-1.24, 11.26, 34.59], [-1.23, 8.39, 34.36], [-3.43, 8.14, 32.66], [5.24, 5.43, 32.62], [0.93, 1.96, 53.52], [0.92, 5.43, 53.71], [2.99, 5.18, 51.83], [3.03, 2.28, 51.68], [0.84, 1.9, 49.27], [0.9, 5.4, 49.33], [2.87, 5.13, 47.29], [3.0, 2.28, 47.3], [0.78, 2.02, 45.19], [0.91, 5.4, 45.2], [2.87, 5.13, 43.09], [3.0, 2.28, 43.1], [0.78, 2.02, 40.99], [0.91, 5.4, 41.0], [2.87, 5.13, 38.89], [3.0, 2.28, 38.9], [0.74, 1.99, 36.82], [0.88, 5.4, 36.79], [3.02, 5.21, 34.35], [2.92, 2.31, 34.51], [0.8, 1.84, 32.65], [1.19, 5.5, 32.06], [0.93, 8.18, 53.52], [0.92, 11.66, 53.71], [-5.35, 5.18, 51.83], [3.03, 8.51, 51.68], [0.84, 8.12, 49.27], [0.9, 11.62, 49.33], [-5.48, 5.13, 47.29], [3.0, 8.51, 47.3], [0.78, 8.24, 45.19], [0.91, 11.62, 45.2], [-5.48, 5.13, 43.09], [3.0, 8.51, 43.1], [0.78, 8.24, 40.99], [0.91, 11.62, 41.0], [-5.48, 5.13, 38.89], [3.0, 8.51, 38.9], [0.9, 8.14, 36.88], [0.94, 11.63, 36.82], [-5.52, 5.1, 34.57], [3.05, 8.47, 34.51], [0.44, 8.14, 32.1], [0.83, 11.51, 32.64], [5.1, 8.18, 53.52], [-3.25, 5.43, 53.71], [-1.18, 5.18, 51.83], [-1.14, 2.28, 51.68], [5.02, 8.12, 49.27], [-3.27, 5.4, 49.33], [-1.31, 5.13, 47.29], [-1.18, 2.28, 47.3], [4.95, 8.24, 45.19], [-3.26, 5.4, 45.2], [-1.31, 5.13, 43.09], [-1.18, 2.28, 43.1], [4.95, 8.24, 40.99], [-3.26, 5.4, 41.0], [-1.31, 5.13, 38.89], [-1.18, 2.28, 38.9], [4.97, 8.18, 36.64], [-3.19, 5.4, 36.73], [-1.29, 5.11, 34.67], [-1.19, 2.27, 34.86], [5.07, 8.23, 32.49], [-3.37, 5.43, 32.38]], "relaxed_positions_A": [[-4.39, 5.48, 6.77], [0.41, 7.25, 7.89], [1.46, 9.34, 7.77], [-0.01, 11.12, 8.49], [-1.47, 6.81, 9.22], [2.78, 8.85, 9.8], [-4.11, 4.46, 10.46], [-0.01, 6.27, 11.05], [1.38, 8.1, 11.72], [0.0, 9.97, 12.32], [-6.98, 5.65, 12.89], [2.78, 7.48, 13.56], [-1.36, 9.3, 14.18], [-5.56, 4.99, 14.81], [1.42, 6.91, 15.43], [0.0, 8.73, 16.05], [1.36, 10.56, 16.72], [2.78, 6.24, 17.29], [-1.42, 8.13, 17.87], [2.78, 9.97, 18.54], [-4.14, 5.56, 19.16], [0.0, 7.48, 19.78], [1.42, 9.4, 20.41], [0.0, 11.21, 21.03], [-1.42, 6.82, 21.69], [2.78, 8.72, 22.27], [-4.2, 4.39, 22.85], [0.0, 6.23, 23.51], [1.42, 8.04, 24.13], [0.0, 9.96, 24.76], [-6.92, 5.66, 25.38], [2.74, 7.44, 26.03], [4.15, 9.27, 26.64], [-5.5, 4.96, 27.2], [1.35, 6.8, 27.86], [0.02, 8.72, 28.33], [1.38, 10.56, 28.98], [-2.61, 6.14, 29.88], [-1.28, 8.17, 30.25], [2.04, 9.73, 31.21], [6.73, 5.48, 6.77], [-5.15, 7.25, 7.89], [-4.1, 9.34, 7.77], [2.77, 4.89, 8.49], [-7.04, 6.81, 9.22], [-2.78, 8.85, 9.8], [-1.33, 10.69, 10.46], [-5.58, 6.27, 11.05], [-4.19, 8.1, 11.72], [2.78, 3.75, 12.32], [4.14, 5.65, 12.89], [-2.78, 7.48, 13.56], [1.42, 3.07, 14.18], [5.56, 4.99, 14.81], [-4.14, 6.91, 15.43], [2.78, 2.5, 16.05], [4.14, 4.34, 16.72], [-2.78, 6.24, 17.29], [1.36, 1.91, 17.87], [-2.78, 9.97, 18.54], [6.98, 5.56, 19.16], [-5.56, 7.48, 19.78], [4.2, 3.18, 20.41], [2.78, 4.99, 21.03], [-6.98, 6.82, 21.69], [-2.78, 8.72, 22.27], [-1.42, 10.62, 22.85], [-5.56, 6.23, 23.51], [-4.14, 8.04, 24.13], [2.78, 3.74, 24.76], [4.2, 5.66, 25.38], [-2.82, 7.43, 26.02], [-1.46, 9.31, 26.6], [5.54, 4.97, 27.25], [-4.1, 6.78, 27.91], [2.91, 2.49, 28.25], [4.15, 4.32, 29.1], [0.35, 0.26, 29.17], [1.75, 1.81, 30.24], [-2.92, 9.72, 30.95], [1.17, 5.48, 6.77], [5.97, 7.25, 7.89], [-1.32, 3.12, 7.77], [-2.79, 4.89, 8.49], [4.09, 6.81, 9.22], [-0.0, 2.62, 9.8], [1.45, 4.46, 10.46], [5.55, 6.27, 11.05], [-1.41, 1.88, 11.72], [-2.78, 3.75, 12.32], [-1.42, 5.65, 12.89], [0.0, 1.26, 13.56], [4.2, 9.3, 14.18], [0.0, 4.99, 14.81], [6.98, 6.91, 15.43], [-2.78, 2.5, 16.05], [-1.42, 4.34, 16.72], [0.0, 0.01, 17.29], [4.14, 8.13, 17.87], [0.0, 3.74, 18.54], [1.42, 5.56, 19.16], [5.56, 7.48, 19.78], [-1.36, 3.18, 20.41], [-2.78, 4.99, 21.03], [4.14, 6.82, 21.69], [0.0, 2.5, 22.27], [1.36, 4.39, 22.85], [5.56, 6.23, 23.51], [-1.36, 1.82, 24.13], [-2.78, 3.74, 24.76], [-1.36, 5.66, 25.38], [-0.08, 1.18, 26.07], [1.34, 3.04, 26.59], [-0.01, 4.93, 27.23], [6.74, 6.97, 27.87], [-3.01, 2.58, 28.67], [-1.32, 4.2, 29.14], [2.66, 6.16, 29.88], [3.77, 8.28, 30.38], [0.38, 3.64, 30.7], [-3.23, 8.13, 53.47], [5.1, 5.38, 53.67], [-1.18, 11.35, 51.79], [-1.14, 8.45, 51.64], [-3.32, 8.07, 49.23], [5.07, 5.35, 49.28], [-1.3, 11.3, 47.25], [-1.17, 8.45, 47.26], [-3.39, 8.19, 45.15], [5.09, 5.34, 45.16], [-1.3, 11.3, 43.05], [-1.17, 8.45, 43.06], [-3.39, 8.19, 40.95], [5.09, 5.34, 40.96], [-1.3, 11.3, 38.85], [-1.17, 8.45, 38.86], [-3.37, 8.17, 36.84], [5.03, 5.36, 36.77], [-1.22, 11.24, 34.58], [-1.22, 8.39, 34.36], [-3.46, 8.13, 32.68], [5.25, 5.45, 32.62], [0.94, 1.9, 53.47], [0.92, 5.38, 53.67], [2.99, 5.13, 51.79], [3.03, 2.23, 51.64], [0.85, 1.84, 49.23], [0.9, 5.35, 49.28], [2.87, 5.07, 47.25], [3.0, 2.23, 47.26], [0.78, 1.96, 45.15], [0.91, 5.34, 45.16], [2.87, 5.07, 43.05], [3.0, 2.23, 43.06], [0.78, 1.96, 40.95], [0.91, 5.34, 40.96], [2.87, 5.07, 38.85], [3.0, 2.23, 38.86], [0.75, 1.93, 36.82], [0.9, 5.4, 36.73], [3.06, 5.21, 34.4], [2.99, 2.31, 34.6], [0.85, 1.91, 32.71], [1.24, 5.53, 32.1], [0.94, 8.13, 53.47], [0.92, 11.6, 53.67], [-5.35, 5.13, 51.79], [3.03, 8.45, 51.64], [0.85, 8.07, 49.23], [0.9, 11.57, 49.28], [-5.47, 5.07, 47.25], [3.0, 8.45, 47.26], [0.78, 8.19, 45.15], [0.91, 11.56, 45.16], [-5.47, 5.07, 43.05], [3.0, 8.45, 43.06], [0.78, 8.19, 40.95], [0.91, 11.56, 40.96], [-5.47, 5.07, 38.85], [3.0, 8.45, 38.86], [0.88, 8.12, 36.85], [0.95, 11.6, 36.79], [-5.5, 5.09, 34.53], [3.04, 8.45, 34.49], [0.42, 8.15, 32.07], [0.84, 11.57, 32.64], [5.11, 8.13, 53.47], [-3.25, 5.38, 53.67], [-1.18, 5.13, 51.79], [-1.14, 2.23, 51.64], [5.02, 8.07, 49.23], [-3.27, 5.35, 49.28], [-1.3, 5.07, 47.25], [-1.17, 2.23, 47.26], [4.95, 8.19, 45.15], [-3.26, 5.34, 45.16], [-1.3, 5.07, 43.05], [-1.17, 2.23, 43.06], [4.95, 8.19, 40.95], [-3.26, 5.34, 40.96], [-1.3, 5.07, 38.85], [-1.17, 2.23, 38.86], [4.94, 8.13, 36.65], [-3.22, 5.39, 36.73], [-1.29, 5.1, 34.69], [-1.18, 2.3, 34.83], [5.07, 8.22, 32.53], [-3.36, 5.44, 32.38]], "largest_force_eV_per_A": 0.03}, "notes_on_the_results": {"warnings": ["In r²SCAN's narrower gaps the two crystals' bands overlap, so charge that passes between them may make the offsets too small.", "The comparison with measurements had no search of the whole zone, and took every spin–orbit shift from r²SCAN, so it doesn't test how the edges of Cu₂ZnGeSe₄ and GeTe are found here."]}, "run_times": ["structure search with the learned potential PET-MAD and D3 (208 atoms): 510 s on 16 vCPUs (AMD EPYC).", "r²SCAN+rVV10 potentials and edges of a bulk crystal in our DFT code, 2 runs (2 to 8 atoms): 9 to 11 s each on 16 vCPUs (AMD EPYC, Intel Xeon).", "HSE06 band edges of a bulk crystal in our DFT code, 2 runs (2 to 8 atoms): 11 to 12 s each on 16 vCPUs (AMD EPYC).", "r²SCAN+rVV10 relaxation of a slab in our DFT code, 5 runs (88 to 208 atoms): 125 to 1,255 s each on 16 vCPUs (AMD EPYC, Intel Xeon).", "r²SCAN+rVV10 single point of a slab in our DFT code, 5 runs (88 to 208 atoms): 77 to 358 s each on 16 vCPUs (AMD EPYC, Intel Xeon).", "HSE06 band edges of Cu₂ZnGeSe₄, at listed points and over the zone, in our DFT code (8 atoms): 16 s on 16 vCPUs (AMD EPYC).", "HSE06 band edges of Cu₂ZnGeSe₄ over the zone, without and with spin–orbit coupling, each started from r²SCAN, in our DFT code (8 atoms): 147 s on 16 vCPUs (Intel Xeon).", "HSE06 band edges of GeTe, at listed points and over the zone, in our DFT code (2 atoms): 11 s on 16 vCPUs (AMD EPYC).", "HSE06 band edges of GeTe over the zone, without and with spin–orbit coupling, each started from r²SCAN, in our DFT code (2 atoms): 110 s on 16 vCPUs (Intel Xeon)."]}